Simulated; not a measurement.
{"series": "Diffusion of Zr along interfaces of Ru (hcp)", "what_changes": "the liner or cap", "about": "These values are gathered from the members' own records, and the series may have further members that aren't given here. A pair of members is compared in the methods that have both. The methods disagree on it if two put it in opposite orders, each by more than any stated margin, and it's otherwise too close to tell if one is within that margin. Signs are counted likewise. A percentage is null where the mean size is within the margin. Agreement between methods doesn't show that they're right.", "quantities": [{"quantity": "activation energy in the easiest direction, in eV", "methods_and_checks": ["r²SCAN forms and saddles in the DFT code, from a learned potential's search, with the other methods as single points on those structures, scaled to their own lattices. They're at 0 K, with one defect in a small periodic cell. Each activation energy counts from the lowest state in its own cell, so an interface that binds the mover can have a higher one than the crystal and still carry more. H, B, C, N and O were made to travel only as interstitials. Guests weren't tried inside the liner or cap. This sort missed its lab check, of activation energies along wires' interfaces. Differences between liners or caps were off by 0.39 eV, or 128% of their measured size. Real liners and caps are often amorphous, and ours are crystals."], "members": [{"member": "coincidence interface of Ru(0001) with N-terminated TiN(111)", "r²SCAN": 3.56, "PBEsol": 3.9, "RPBE": 3.4}, {"member": "coincidence interface of Ru(0001) with Si-terminated 3C-SiC(111)", "r²SCAN": 4.87, "PBEsol": 4.9, "RPBE": 4.61}, {"member": "coincidence interface of Ru(0001) with Ta-terminated WC-type TaN(0001)", "r²SCAN": 3.84, "PBEsol": 4.15, "RPBE": 3.64}, {"member": "coincidence interface of Ru(0001) with Ti-terminated TiN(111)", "r²SCAN": 3.91, "PBEsol": 4.12, "RPBE": 3.65}, {"member": "coincidence interface of Ru(0001) with β-Si3N4(0001)", "r²SCAN": 3.85, "PBEsol": 3.99, "RPBE": 3.4}], "agreement": {"margin": 0.05, "all methods": {"on_each_member's_sign": {"agree": 5, "disagree": 0}, "on_each_pair's_order": {"agree": 7, "disagree": 0, "too_close_to_tell": 3}}, "PBEsol against r²SCAN": {"on_each_member's_sign": {"agree": 5, "disagree": 0}, "on_each_pair's_order": {"agree": 8, "disagree": 0, "too_close_to_tell": 2}, "mean_difference": 0.206, "mean_absolute_difference_as_percent_of_the_mean_size": 5.1, "mean_absolute_difference_in_changes_between_members_as_percent_of_their_mean_size": 29.4}, "RPBE against r²SCAN": {"on_each_member's_sign": {"agree": 5, "disagree": 0}, "on_each_pair's_order": {"agree": 7, "disagree": 0, "too_close_to_tell": 3}, "mean_difference": -0.266, "mean_absolute_difference_as_percent_of_the_mean_size": 6.6, "mean_absolute_difference_in_changes_between_members_as_percent_of_their_mean_size": 23.8}}}, {"quantity": "segregation energy of the lowest state, in eV (negative where it's bound)", "methods_and_checks": ["r²SCAN forms and saddles in the DFT code, from a learned potential's search, with the other methods as single points on those structures, scaled to their own lattices. They're at 0 K, with one defect in a small periodic cell. Each activation energy counts from the lowest state in its own cell, so an interface that binds the mover can have a higher one than the crystal and still carry more. H, B, C, N and O were made to travel only as interstitials. Guests weren't tried inside the liner or cap. This sort missed its lab check, of activation energies along wires' interfaces. Differences between liners or caps were off by 0.39 eV, or 128% of their measured size. Real liners and caps are often amorphous, and ours are crystals."], "members": [{"member": "coincidence interface of Ru(0001) with N-terminated TiN(111)", "r²SCAN": -2.77, "PBEsol": -2.88, "RPBE": -2.61}, {"member": "coincidence interface of Ru(0001) with Si-terminated 3C-SiC(111)", "r²SCAN": -1.63, "PBEsol": -1.63, "RPBE": -1.52}, {"member": "coincidence interface of Ru(0001) with Ta-terminated WC-type TaN(0001)", "r²SCAN": -0.35, "PBEsol": -0.35, "RPBE": -0.34}, {"member": "coincidence interface of Ru(0001) with Ti-terminated TiN(111)", "r²SCAN": -0.33, "PBEsol": -0.32, "RPBE": -0.29}, {"member": "coincidence interface of Ru(0001) with β-Si3N4(0001)", "r²SCAN": -2.43, "PBEsol": -2.4, "RPBE": -2.0}], "agreement": {"margin": 0.05, "all methods": {"on_each_member's_sign": {"agree": 5, "disagree": 0}, "on_each_pair's_order": {"agree": 9, "disagree": 0, "too_close_to_tell": 1}}, "PBEsol against r²SCAN": {"on_each_member's_sign": {"agree": 5, "disagree": 0}, "on_each_pair's_order": {"agree": 9, "disagree": 0, "too_close_to_tell": 1}, "mean_difference": -0.014, "mean_absolute_difference_as_percent_of_the_mean_size": 2.0, "mean_absolute_difference_in_changes_between_members_as_percent_of_their_mean_size": 4.2}, "RPBE against r²SCAN": {"on_each_member's_sign": {"agree": 5, "disagree": 0}, "on_each_pair's_order": {"agree": 9, "disagree": 0, "too_close_to_tell": 1}, "mean_difference": 0.15, "mean_absolute_difference_as_percent_of_the_mean_size": 10.0, "mean_absolute_difference_in_changes_between_members_as_percent_of_their_mean_size": 13.8}}}, {"quantity": "activation energy in the easiest direction less the perfect crystal's, in eV", "methods_and_checks": ["r²SCAN forms and saddles in the DFT code, from a learned potential's search, with the other methods as single points on those structures, scaled to their own lattices. They're at 0 K, with one defect in a small periodic cell. Each activation energy counts from the lowest state in its own cell, so an interface that binds the mover can have a higher one than the crystal and still carry more. H, B, C, N and O were made to travel only as interstitials. Guests weren't tried inside the liner or cap. This sort missed its lab check, of activation energies along wires' interfaces. Differences between liners or caps were off by 0.39 eV, or 128% of their measured size. Real liners and caps are often amorphous, and ours are crystals."], "members": [{"member": "coincidence interface of Ru(0001) with N-terminated TiN(111)", "r²SCAN": -1.19, "PBEsol": -1.12, "RPBE": -1.03}, {"member": "coincidence interface of Ru(0001) with Si-terminated 3C-SiC(111)", "r²SCAN": 0.12, "PBEsol": -0.12, "RPBE": 0.18}, {"member": "coincidence interface of Ru(0001) with Ta-terminated WC-type TaN(0001)", "r²SCAN": -0.92, "PBEsol": -0.87, "RPBE": -0.79}, {"member": "coincidence interface of Ru(0001) with Ti-terminated TiN(111)", "r²SCAN": -0.84, "PBEsol": -0.9, "RPBE": -0.78}, {"member": "coincidence interface of Ru(0001) with β-Si3N4(0001)", "r²SCAN": -0.9, "PBEsol": -1.03, "RPBE": -1.03}], "agreement": {"margin": 0.05, "all methods": {"on_each_member's_sign": {"agree": 4, "disagree": 1}, "on_each_pair's_order": {"agree": 7, "disagree": 0, "too_close_to_tell": 3}}, "PBEsol against r²SCAN": {"on_each_member's_sign": {"agree": 4, "disagree": 1}, "on_each_pair's_order": {"agree": 8, "disagree": 0, "too_close_to_tell": 2}, "mean_difference": -0.062, "mean_absolute_difference_as_percent_of_the_mean_size": 13.9, "mean_absolute_difference_in_changes_between_members_as_percent_of_their_mean_size": 29.6}, "RPBE against r²SCAN": {"on_each_member's_sign": {"agree": 5, "disagree": 0}, "on_each_pair's_order": {"agree": 7, "disagree": 0, "too_close_to_tell": 3}, "mean_difference": 0.056, "mean_absolute_difference_as_percent_of_the_mean_size": 13.6, "mean_absolute_difference_in_changes_between_members_as_percent_of_their_mean_size": 24.1}}}, {"quantity": "activation energy of that mover's dilute flux in the easiest direction less the perfect crystal's, in eV (with the segregation energy counted)", "methods_and_checks": ["r²SCAN forms and saddles in the DFT code, from a learned potential's search, with the other methods as single points on those structures, scaled to their own lattices. They're at 0 K, with one defect in a small periodic cell. Each activation energy counts from the lowest state in its own cell, so an interface that binds the mover can have a higher one than the crystal and still carry more. H, B, C, N and O were made to travel only as interstitials. Guests weren't tried inside the liner or cap. This sort missed its lab check, of activation energies along wires' interfaces. Differences between liners or caps were off by 0.39 eV, or 128% of their measured size. Real liners and caps are often amorphous, and ours are crystals."], "members": [{"member": "coincidence interface of Ru(0001) with N-terminated TiN(111)", "r²SCAN": -3.96, "PBEsol": -4.01, "RPBE": -3.64}, {"member": "coincidence interface of Ru(0001) with Si-terminated 3C-SiC(111)", "r²SCAN": -1.51, "PBEsol": -1.75, "RPBE": -1.33}, {"member": "coincidence interface of Ru(0001) with Ta-terminated WC-type TaN(0001)", "r²SCAN": -1.27, "PBEsol": -1.22, "RPBE": -1.13}, {"member": "coincidence interface of Ru(0001) with Ti-terminated TiN(111)", "r²SCAN": -1.17, "PBEsol": -1.22, "RPBE": -1.07}, {"member": "coincidence interface of Ru(0001) with β-Si3N4(0001)", "r²SCAN": -3.33, "PBEsol": -3.43, "RPBE": -3.03}], "agreement": {"margin": 0.05, "all methods": {"on_each_member's_sign": {"agree": 5, "disagree": 0}, "on_each_pair's_order": {"agree": 9, "disagree": 0, "too_close_to_tell": 1}}, "PBEsol against r²SCAN": {"on_each_member's_sign": {"agree": 5, "disagree": 0}, "on_each_pair's_order": {"agree": 9, "disagree": 0, "too_close_to_tell": 1}, "mean_difference": -0.078, "mean_absolute_difference_as_percent_of_the_mean_size": 4.4, "mean_absolute_difference_in_changes_between_members_as_percent_of_their_mean_size": 8.2}, "RPBE against r²SCAN": {"on_each_member's_sign": {"agree": 5, "disagree": 0}, "on_each_pair's_order": {"agree": 10, "disagree": 0}, "mean_difference": 0.208, "mean_absolute_difference_as_percent_of_the_mean_size": 9.3, "mean_absolute_difference_in_changes_between_members_as_percent_of_their_mean_size": 7.9}}}]}